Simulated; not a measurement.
{"material": "amorphous Ge₂₉Si₂₀Se₅₁", "family": "chalcogenide glasses", "design": {"Ge": 29, "As": 0, "Sb": 0, "Si": 20, "Ga": 0, "chalcogens": {"Se": 100}}, "nominal_atomic_percent": {"Ge": 29, "Si": 20, "Se": 51.0}, "method": "One small cell of this glass, which a learned potential quenched from the melt. r²SCAN-D3 in the DFT code relaxed the atoms without spin, in a cell whose volume the potential had set, and HSE06 was run on the result. A gap lies between a cell's highest filled and lowest empty levels at Γ. The gap without tail states leaves about four orbitals per hundred atoms out of each band. The formation energy is from the elements' crystals, with no correction. The quench is many orders of magnitude faster than any real melt's, and the glass has no hydrogen or pores, so a deposited film may be denser or lighter. This composition may crystallise or unmix when it is really melted. In tests r²SCAN-D3 lowered the potential's resting cells by 20 to 75 meV/atom, so the potential's structures are approximate.", "check_against_measurements": "None of these values has been checked against measurements.", "atoms_in_the_cell": {"Ge": 23, "Se": 40, "Si": 16}, "shows_crystalline_order": false, "formation_energy_ev_per_atom": -0.153, "r2scan_gap_ev": 0.972, "r2scan_gap_without_tail_states_ev": 1.555, "hse06_gap_ev": 1.306, "hse06_gap_without_tail_states_ev": 1.943, "relaxation": {"converged": true, "steps": 14, "energy_change_ev": -3.288, "largest_force_left_ev_per_angstrom": 0.036}, "structure_from_the_learned_potential": {"cubic_cell_side_angstrom": 13.097, "positions_angstrom": {"Ge": [[10.916, 5.89, 12.768], [0.423, 10.118, 6.279], [1.534, 10.293, 8.684], [1.559, 8.426, 11.801], [13.076, 11.622, 3.827], [7.078, 4.161, 2.715], [0.958, 6.458, 3.79], [10.204, 11.595, 0.534], [2.292, 12.398, 9.987], [4.017, 11.154, 2.433], [0.25, 6.784, 13.096], [2.267, 1.502, 8.829], [9.337, 12.071, 10.588], [0.673, 4.033, 4.005], [1.615, 2.509, 2.162], [3.381, 7.048, 6.072], [12.9, 0.741, 2.347], [1.65, 12.544, 12.444], [9.297, 2.866, 0.318], [8.873, 7.548, 2.646], [3.529, 2.022, 3.872], [6.499, 9.829, 6.524], [3.846, 7.887, 10.792]], "Se": [[10.376, 4.889, 5.343], [6.89, 6.203, 4.204], [1.085, 3.23, 10.072], [0.02, 9.154, 10.155], [12.416, 13.048, 0.067], [11.005, 9.398, 12.847], [10.748, 10.812, 3.071], [9.333, 6.818, 10.865], [11.365, 12.495, 9.238], [9.171, 5.235, 1.479], [4.333, 10.37, 0.181], [4.243, 5.382, 10.544], [4.751, 0.434, 2.015], [7.866, 2.391, 5.725], [10.836, 1.868, 2.998], [0.896, 7.555, 5.94], [7.757, 0.818, 9.164], [1.309, 9.86, 2.305], [3.421, 6.218, 3.555], [2.187, 3.777, 5.908], [4.494, 2.276, 8.401], [2.388, 0.191, 5.153], [7.468, 5.429, 7.863], [12.211, 1.656, 6.516], [4.686, 11.986, 10.162], [9.585, 12.321, 5.993], [10.225, 3.562, 8.868], [8.623, 10.254, 9.085], [7.396, 3.609, 11.345], [5.282, 5.128, 1.111], [6.166, 8.742, 10.694], [7.305, 8.444, 0.923], [1.671, 4.79, 0.425], [11.228, 3.595, 12.162], [4.106, 2.294, 12.159], [4.116, 9.491, 5.48], [7.456, 9.988, 4.199], [11.324, 9.328, 6.911], [3.404, 8.727, 8.566], [5.885, 12.458, 6.496]], "Si": [[5.545, 0.287, 8.626], [2.61, 3.932, 11.6], [5.45, 7.174, 2.698], [7.294, 7.312, 11.999], [7.911, 0.436, 6.905], [2.97, 1.074, 0.623], [6.07, 5.343, 12.067], [2.069, 10.317, 0.104], [0.008, 7.875, 2.126], [10.982, 8.801, 1.938], [9.013, 3.971, 6.964], [10.278, 11.124, 7.81], [11.713, 3.078, 4.76], [5.384, 9.407, 3.54], [1.412, 1.709, 6.574], [8.582, 4.87, 9.769]]}}, "structure_relaxed_by_dft": {"cubic_cell_side_angstrom": 13.097, "positions_angstrom": {"Ge": [[10.901, 6.067, 0.002], [0.829, 9.793, 5.94], [1.528, 10.173, 8.515], [1.47, 8.451, 11.606], [12.827, 11.471, 3.743], [6.519, 4.274, 2.768], [0.826, 6.468, 3.793], [10.271, 11.626, 0.363], [2.135, 12.406, 9.953], [3.711, 11.425, 2.369], [0.254, 6.755, 12.875], [2.204, 1.607, 8.84], [9.624, 11.227, 10.38], [0.612, 3.971, 3.831], [1.713, 2.125, 2.541], [3.626, 6.815, 5.843], [12.919, 0.523, 2.335], [1.589, 12.559, 12.501], [9.458, 2.884, 0.876], [9.102, 7.429, 3.029], [3.651, 1.796, 4.202], [6.302, 9.751, 6.514], [3.953, 8.219, 10.978]], "Se": [[10.485, 4.757, 5.549], [6.344, 6.308, 4.226], [1.188, 3.534, 9.921], [13.052, 9.052, 9.899], [12.351, 0.196, 13.032], [11.017, 9.403, 12.681], [10.622, 10.741, 2.793], [9.517, 6.843, 10.877], [11.474, 12.299, 9.009], [8.817, 4.879, 2.204], [4.106, 10.225, 0.216], [4.272, 5.549, 10.408], [4.808, 0.51, 1.817], [7.739, 2.387, 5.998], [10.803, 1.637, 3.089], [1.031, 7.159, 6.131], [7.699, 0.538, 9.282], [1.212, 9.794, 2.346], [3.176, 6.339, 3.439], [2.09, 3.694, 5.757], [4.471, 2.273, 8.348], [2.357, 13.078, 5.495], [7.689, 5.548, 7.912], [12.154, 1.559, 6.532], [4.531, 12.132, 10.356], [9.527, 12.371, 5.869], [10.157, 3.399, 9.125], [8.909, 9.851, 8.566], [7.331, 3.89, 11.489], [5.051, 5.724, 0.934], [6.913, 9.556, 11.057], [7.647, 8.328, 1.166], [1.778, 4.919, 0.267], [11.364, 3.738, 12.767], [4.117, 2.454, 12.153], [4.047, 9.359, 5.361], [7.293, 10.131, 4.224], [11.536, 9.315, 6.346], [3.584, 8.931, 8.665], [5.814, 12.447, 6.571]], "Si": [[5.449, 0.269, 8.736], [2.716, 4.115, 11.491], [5.712, 7.546, 2.383], [7.505, 7.676, 11.899], [7.899, 0.327, 7.002], [2.943, 1.236, 0.616], [6.055, 5.761, 11.952], [1.84, 10.258, 0.059], [13.071, 7.824, 1.984], [10.892, 8.606, 1.78], [9.079, 3.885, 7.142], [10.51, 10.984, 7.442], [11.726, 2.969, 4.771], [5.206, 9.715, 3.378], [1.344, 1.683, 6.589], [8.643, 4.919, 9.904]]}}, "run_times": ["a learned potential's quench at 0.5 K/ps in LAMMPS, 4 melts to a run, 4 runs (400 atoms): 6,989 to 7,044 s each on 4 vCPUs (AMD EPYC).", "a learned potential's quench of 6 small cells in LAMMPS (80 atoms): 235 s on 4 vCPUs (AMD EPYC).", "r²SCAN-D3 relaxation, 6 runs (79 to 81 atoms): 69 to 593 s each on 16 vCPUs (AMD EPYC, Intel Xeon).", "r²SCAN-D3 single point, 6 runs (79 to 81 atoms): 9 to 17 s each on 16 vCPUs (AMD EPYC).", "HSE06 single point, 6 runs (79 to 81 atoms): 34 to 43 s each on 16 vCPUs (AMD EPYC)."]}